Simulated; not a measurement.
{"formula": "PaO2I", "space_group": "Cmcm", "property": "Bader charges", "method": {"name": "r²SCAN+rVV10, with Bader's analysis of the density", "program": "our DFT code", "known_error": "In our tests on over 100 crystals, our DFT code's and VASP's mean charges of an element differed by 0.01 e in the median, and by about 0.3 e at most, in perchlorates, where our DFT code's match a calculation with all the electrons."}, "notes": ["Sites are numbered by element in the order of the structure's list, and are given only where an element's atoms differ by 0.05 e or more.", "A Bader charge is not an oxidation state: in a salt it's usually smaller, and in an alloy it also counts how the atoms share the space.", "Our own script averages the atoms' charges, and gives any maximum of the density on a bond between two like atoms of a non-metal or metalloid to those atoms.", "The values leave out spin–orbit coupling.", "The remaining notes are on the crystal's structure and ground state.", "Few compounds of Pa have been made, so a missing competing phase is likelier than usual.", "Where empty 5f levels set the gap, that in r²SCAN+rVV10 can be far narrower than a hybrid functional's, and we haven't tested it against measurement.", "With spin–orbit coupling a gap in r²SCAN+rVV10 is usually too narrow, so it needn't be nearer the real one than the gap without."], "structure": {"cell": {"a": 4.172, "b": 22.058, "c": 4.097}, "sites": [["Pa", "4c", 0, 0.0707, 0.25], ["O", "4c", 0, 0.5712, 0.25], ["O", "4c", 0, 0.9666, 0.25], ["I", "4c", 0, 0.8186, 0.25]], "relaxed_in": "r²SCAN+rVV10", "starting_structure": "a guess, made by putting other elements into another crystal's structure, and relaxing or resizing it with learned potentials"}, "values": {"mean_charges_e": {"Pa": 2.89, "O": -1.18, "I": -0.52}, "charges_of_unlike_sites_e": {"O1": -1.15, "O2": -1.22}, "mean_basin_volumes_Å3": {"Pa": 16.7, "O": 15.2, "I": 47.2}}, "ground_state": {"method": "r²SCAN+rVV10", "program": "our DFT code", "energy_above_hull_meV_per_atom": 0, "magnetic_order": "none"}, "run_times": {"this_property": ["Our DFT code, r²SCAN+rVV10 single point with Bader charges (8 atoms, 243 k-points): 68 s on 4 vCPUs (Intel Xeon)."]}}